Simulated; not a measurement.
{"property": "binding of a point defect to a dislocation", "host": "Pt", "host_structure": "fcc", "dislocation": "1/2⟨110⟩ edge dislocation", "burgers_vector": "1/2⟨110⟩, 2.77 Å long", "line": "⟨112⟩", "glide_plane": "{111}", "defect": "Au in place of Pt", "series": ["Substitutes for Pt, and its vacancy, at the 1/2⟨110⟩ edge dislocation in Pt, by defect", "Au in place of Pt at the dislocations of Pt, by dislocation", "Substitutional Au at the 1/2⟨110⟩ edge dislocation in fcc elements, by host"], "definition": "The defect's energy in the perfect crystal less that at its best place found at the core, each over the same cell without it, so that a positive value means attraction. The defect is defined by the atoms added and removed, and may take any shape.", "cell": "A periodic cell of 744 atoms, 9.6 Å long along the line, has two straight dislocations of opposite sign. Each lies 25 Å from the nearest other, and the cell was strained to cancel its mean normal stresses across the line, which leaves shear stresses of up to 0.5 GPa. Like dislocations repeat every 43 Å on a glide plane, which makes a split or spread core narrower than a lone one. One dislocation takes the defect.", "method": "Plane-wave PAW DFT in our DFT code, at 0 K, with no vibrations or spin–orbit coupling. Every run has a cutoff of 330 eV (the middle of its fade, and below the program's default for many elements), with our DFT code's larger frozen core for Pt, and Gaussian smearing of 0.25 eV. PBEsol relaxed the structures, at its own lattice. The values in r²SCAN and RPBE are single points on those, scaled to each one's own volume. Each supercell's energy follows our DFT code's search for lower electronic states, magnetic ones included. The reference is a perfect supercell of 288 atoms with the same length along the line. Forces are under 0.02 eV/Å, with the atoms over 11 Å across the line from the defect held, on a 1×1×2 k-mesh that is shifted by a quarter step. Half-shifted meshes of 2×2×7 and 3×3×7 in the two cells, run from the same moments with no new search, change PBEsol's binding by -0.01 eV, which is added to each method's value. They also decide between places within 0.08 eV.", "search": "At the core the learned potential PET-MAD made 47 relaxations, from unlike sites and from random leaps. DFT relaxed 6 structures: the lowest of those and some sites picked for their strain or bonding. The perfect crystal was searched likewise, with 1 in DFT.", "known_errors": "This kind of calculation narrowly missed its check against measurements. r²SCAN gave 9 of 13 bindings within a factor of 1.5 (median error 18%), while H in Al, N in Fe, O in Ta and Ag in Al were 36 to 70% too weak. Differences between like cases had 13 of 16 signs right, but a median error of 53%, where 50% was allowed. That covers only the hosts Al, Fe, Ni, Cu, Ag, Ta and W. In a test with embedded-atom potentials, this cell bound a vacancy 16% more strongly in Al and 26% more strongly in Cu than a cell over twice as wide. In 5 DFT repeats, a line at least half as long again changed the binding by 0.015 eV (3%) on average. In 11 random cases, a search twice as wide and from another seed changed none by over 0.03 eV (3%). On nine bindings in Al, Cu, Mo and W, eight of them in smaller cells, r²SCAN in VASP differed by 0.012 eV (2%) on average, and by at most 0.035 eV (9%). On 27 in Al, Nb and Ta it differed by 0.029 eV (4%) on average, and most for Fe, whose moments differed too: by 0.12 eV (14%) in Ta, and by 0.23 eV in Nb, where our DFT code found no binding. In 58 tests of r²SCAN, PBEsol and RPBE on small cells, these settings gave forces within 0.5% of those at 600 eV with the default cores.", "binding_energy_eV": {"PBEsol": 0.29, "r²SCAN": 0.31, "RPBE": 0.29}, "agreement": "All find attraction. They span 0.02 eV, or 7% of their mean size.", "by_place": {"about": "PBEsol's binding at each unlike place that it relaxed, on the relaxations' mesh, plus the finer meshes' change of the best place's binding. So the other rows can be 0.1 eV off.", "columns": ["x from the core's middle (Å)", "y", "the clean site's volume (% over the crystal's)", "nearest atoms", "binding (eV)"], "rows": [[-0.5, 1.3, 8.3, "12 Pt at 2.69–3.18 Å", 0.29], [1.0, 1.3, 8.3, "12 Pt at 2.69–3.18 Å", 0.28], [-2.1, 1.3, 8.2, "12 Pt at 2.69–3.16 Å", 0.27], [7.8, -12.2, -0.1, "12 Pt at 2.78–2.81 Å", 0.0, "between the dislocations"], [-3.1, -0.9, -1.6, "11 Pt at 2.63–2.88 Å", -0.1], [3.5, -0.9, -1.5, "11 Pt at 2.64–2.87 Å", -0.1]]}, "structures_in_PBEsol": {"about": "Of the main states. Atoms are given in Å from the guest, with z along the line, and at the core y normal to {111}. The crystal's nearest neighbours are 2.77 Å apart. A Löwdin charge depends on its basis, and suits only a comparison of the two places.", "clean_core": {"atoms_unlike_the_crystal's_by_common_neighbour_analysis_in_4.80_ang_of_line": {"hcp": 6, "other": 8}}, "at_the_core": {"ang_from_the_core's_middle": 1.4, "side": "away from the extra half-plane (stretched)", "clean_site's_Voronoi_volume_percent_over_the_crystal's": 8.3, "nearest_atoms": "12 Pt at 2.69–3.18 Å", "ang_off_its_site": 0.03, "host_atoms_that_moved_over_0.3_bonds": 0, "Lowdin_charge_e": 0.39, "moment_added_to_the_cell_muB": 0.0, "atoms": ["Au 0.00 0.00 0.00", "Pt 0.08 -2.32 -1.35", "Pt -1.53 2.17 0.62", "Pt 1.57 2.15 0.64", "Pt 0.01 2.12 -1.80", "Pt -1.23 -2.31 1.10", "Pt -1.64 0.02 2.35", "Pt 1.38 -2.30 1.08", "Pt 1.62 0.00 2.43", "Pt 1.63 0.01 -2.45", "Pt -1.65 0.03 -2.51", "Pt -3.18 0.07 -0.17", "Pt 3.18 0.03 -0.11", "Pt -2.52 -2.27 -1.26", "Pt 0.01 2.11 3.02", "Pt 2.67 -2.30 -1.29", "Pt 0.08 -2.28 3.46"]}, "in_the_perfect_crystal": {"nearest_atoms": "12 Pt at 2.79 Å", "ang_off_its_site": 0.0, "host_atoms_that_moved_over_0.3_bonds": 0, "Lowdin_charge_e": 0.43, "moment_added_to_the_cell_muB": 0.0, "atoms": ["Au 0.00 0.00 0.00", "Pt -1.39 0.00 2.41", "Pt 1.39 0.00 -2.41", "Pt -1.40 0.00 -2.41", "Pt 1.40 0.00 2.41", "Pt 2.79 0.00 0.00", "Pt -2.79 0.00 0.00", "Pt 1.39 -2.28 -0.80", "Pt -1.39 2.28 0.80", "Pt -1.40 -2.28 -0.80", "Pt 1.40 2.28 0.80", "Pt 0.00 2.28 -1.61", "Pt 0.00 -2.28 1.61", "Pt 0.00 -2.26 -3.19", "Pt 0.00 2.26 3.19", "Pt 2.77 2.26 -1.60", "Pt -2.77 2.26 -1.60", "Pt -2.77 -2.26 1.60", "Pt 2.77 -2.26 1.60"]}}, "run_times": ["PBEsol relaxation of the host alone in the dipole's cell, with a search for lower electronic states, in our DFT code (744 atoms): 290 s on one H100.", "a search of a defect's sites and shapes, with the learned potential PET-MAD, 2 runs (288 to 744 atoms): 119 to 234 s each on 16 vCPUs (AMD EPYC).", "PBEsol relaxation of the defect in the dipole's cell, with a search for lower electronic states, in our DFT code, 6 runs (744 atoms): 227 to 240 s each on one H100.", "PBEsol single point of the host alone in the dipole's cell, on a finer mesh, in our DFT code (744 atoms): 273 s on one H100.", "PBEsol single point of the defect in the dipole's cell, on a finer mesh, in our DFT code, 3 runs (744 atoms): 162 to 263 s each on one H100.", "r²SCAN single point of the defect in the dipole's cell, with a search for lower electronic states, in our DFT code (744 atoms): 394 s on one H100.", "r²SCAN single point of the host alone in the dipole's cell, with a search for lower electronic states, in our DFT code (744 atoms): 395 s on one H100.", "RPBE single point of the defect in the dipole's cell, with a search for lower electronic states, in our DFT code (744 atoms): 214 s on one H100.", "RPBE single point of the host alone in the dipole's cell, with a search for lower electronic states, in our DFT code (744 atoms): 213 s on one H100.", "PBEsol relaxation of the host alone in the perfect supercell, with a search for lower electronic states, in our DFT code (288 atoms): 32 s on one H100.", "PBEsol relaxation of the defect in the perfect supercell, with a search for lower electronic states, in our DFT code (288 atoms): 35 s on one H100.", "PBEsol single point of the host alone in the perfect supercell, on a finer mesh, in our DFT code (288 atoms): 36 s on one H100.", "PBEsol single point of the defect in the perfect supercell, on a finer mesh, in our DFT code (288 atoms): 32 s on one H100.", "r²SCAN single point of the defect in the perfect supercell, with a search for lower electronic states, in our DFT code (288 atoms): 59 s on one H100.", "r²SCAN single point of the host alone in the perfect supercell, with a search for lower electronic states, in our DFT code (288 atoms): 52 s on one H100.", "RPBE single point of the defect in the perfect supercell, with a search for lower electronic states, in our DFT code (288 atoms): 29 s on one H100.", "RPBE single point of the host alone in the perfect supercell, with a search for lower electronic states, in our DFT code (288 atoms): 32 s on one H100."]}